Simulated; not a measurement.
{"formula": "BaNiCuAl5", "space_group": "Imm2", "property": "plasma frequency and Fermi velocity", "method": {"name": "r²SCAN", "program": "The DFT code and BoltzTraP2 26.3.1", "known_error": "In our tests on 28 metals, its plasma frequencies missed the measured ones by 13% in the median and were mostly too high, most of all in the magnets Fe and FeSn, at 1.7 and 2.6 times the measured."}, "notes": ["BoltzTraP2 interpolated the bands from 244 irreducible k-points. The sums over the Fermi surface are at 300 K, without spin–orbit coupling. The plasma frequency is Drude's, unscreened. All electrons are taken to have one mean free path λ, which isn't calculated. Correlations that make electrons heavier are left out."], "structure": {"cell": {"a": 4.083, "b": 7.182, "c": 10.088}, "sites": [["Ba", "2a", 0, 0, 0], ["Ni", "2b", 0, 0.5, 0.2269], ["Cu", "2b", 0, 0.5, 0.7666], ["Al", "2b", 0, 0.5, 1.0008], ["Al", "4d", 0, 0.1905, 0.3352], ["Al", "4d", 0, 0.1815, 0.6648]], "relaxed_in": "r²SCAN", "starting_structure": "a guess, made by putting other elements into a known structure and scaling its cell"}, "values": {"plasma_frequency_eV": 4.83, "rms_fermi_velocity_1e5_m_per_s": 7.57, "resistivity_times_mean_free_path_1e-16_ohm_m2": 17.0, "lowest_plasma_frequency_eV": 4.28, "highest_plasma_frequency_eV": 5.7, "resistivity_times_mean_free_path_along_best_axis_1e-16_ohm_m2": 12.5, "resistivity_times_mean_free_path_along_worst_axis_1e-16_ohm_m2": 21.5}, "ground_state": {"method": "r²SCAN", "program": "dft", "energy_above_hull_meV_per_atom": 21, "magnetic_order": "none"}, "notes_on_the_results": {"notes": ["The plasma frequency is 5.70 eV along a, 4.38 along b and 4.28 along c, with a root mean square of 4.83. On their own k-mesh, these sums have 0.29 states per eV and atom at the Fermi level.", "The resistivity times λ is 12.5 × 10⁻¹⁶ Ω m² along a, 20.1 along b and 21.5 along c, with a harmonic mean of 17.0."]}, "run_times": {"this_property": ["r²SCAN single point with band energies (8 atoms, 288 k-points, bands at 98 k-points): 21 s on 4 vCPUs (AMD EPYC).", "r²SCAN single point with band energies, 2 runs (8 atoms, 288 k-points): 15 s (bands at 244 k-points) and 18 s (bands at 320 k-points) on 16 vCPUs (AMD EPYC).", "BoltzTraP2, band interpolation and Boltzmann transport, 2 runs (8 atoms, 5 bands): 7 s (98 irreducible k-points) and 8 s (244 irreducible k-points) on 4 vCPUs (AMD EPYC).", "Together these used 11 vCPU-minutes."]}}